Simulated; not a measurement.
{"series": "Substitutional Sb at the 1/2⟨111⟩ screw dislocation in bcc elements", "what_changes": "the host", "about": "These values are gathered from the members' own records, and the series may have further members that aren't given here. A pair of members is compared in the methods that have both. The methods disagree on it if two put it in opposite orders, each by more than any stated margin, and it's otherwise too close to tell if one is within that margin. Signs are counted likewise. A percentage is null where the mean size is within the margin. Agreement between methods doesn't show that they're right.", "quantities": [{"quantity": "the binding energy at the best place found, in eV (positive for attraction)", "methods_and_checks": ["Plane-wave PAW DFT, on periodic arrays of dislocations 1 to 4 nm apart. PBEsol relaxed the structures, or RPBE those of Fe, Co and Ni, and the other methods are single points. This kind of calculation narrowly missed its check against measurements. r²SCAN gave 9 of 13 bindings within a factor of 1.5 (median error 18%), while H in Al, N in Fe, O in Ta and Ag in Al were 36 to 70% too weak. Differences between like cases had 13 of 16 signs right, but a median error of 53%, where 50% was allowed. That covers only the hosts Al, Fe, Ni, Cu, Ag, Ta and W."], "members": [{"member": "Nb", "note": "Its record lists doubts.", "PBEsol": -0.01, "r²SCAN": -0.01, "RPBE": 0.04}, {"member": "Mo", "PBEsol": 0.67, "r²SCAN": 0.68, "RPBE": 0.67}, {"member": "Ta", "note": "Its record lists doubts.", "RPBE": 0.24}, {"member": "W", "PBEsol": 0.95, "r²SCAN": 1.02, "RPBE": 0.97}]}]}